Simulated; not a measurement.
{"material": "Im-3m Mo(100) on C2/c LuNbO₄(110)", "family": "metals on semiconductors and insulators", "design": {"substrate": "LuNbO4", "film": "Mo", "fit": 1}, "method": "One abrupt interface between two stoichiometric slabs in vacuum, at 0 K, with the film strained to the substrate. Indices are on the axes of each space group's standard setting. Each crystal was relaxed beforehand in r²SCAN+rVV10 in VASP. The learned potential PET-MAD ranked its faces and endings, and with D3 chose the arrangement, and but for magnetic metals and some other magnets set the film's thinning and inner displacements and each slab's far face, which DFT holds as they are. r²SCAN+rVV10 in our DFT code (PAW, 480 eV, dipole correction) relaxed up to 6 Å on each side of the interface, and the same atoms of each slab alone, for up to three pairs of endings. The values are those of the pair with the highest work of separation less the cost of its two cuts, which is the potential's less what the bare slabs gain in DFT. Band edges are those of the unstrained bulk crystals in HSE06, plus any spin–orbit shift from r²SCAN in VASP, lined up by the atoms' potentials in each slab's middle, and followed to the interface along any field there.", "check_against_measurements": {"summary": "The barriers were compared with published measurements on 249 pairs, whatever face was measured and with a pair's two barriers related by its measured gap, and were 0.45 eV off for electrons and 0.53 for holes (root mean square), with the largest misses on wide gaps. Their differences between two substrates under one metal beat predicting none, though for electrons only narrowly without the gaps of over 5 eV, but those between two metals on one substrate didn't: they were 0.44 eV off against 0.38, though 70% of those measured at 0.2 eV or more had the right sign. The works were compared with those of 62 pairs, mostly from liquid drops on ceramics or glass and then raised by 28% (the median by which the solid metals' calculated surface energies exceed their liquids' measured surface tensions), and were 0.76 J/m² too high on average, most of all on nitrides, SiC and diamond, and their differences were worse than predicting none (1.04 against 0.54 J/m²). The dipole is unchecked. Where two metals' barriers were calculated to differ by 0.65 eV or more, the measured difference was typically a third of that, so a ranking of metals is the calculation's, and may not hold in real contacts. The 25 electron barriers that were calculated at 0.6 eV or less, with 1.5 eV or more for holes, were 0.5 eV too low on average. About a fifth of the library was added after this comparison: most of its magnets, ordered alloys and semimetals, every crystal of over 24 atoms, and those with Pr, Nd or a noble gas. Eleven electron barriers with those metals, seven of them Cr's, were then 0.77 eV off, or 0.43 without Cr on BN, which was 2.2 eV too low. Three more were stopped unfinished.", "properties": {"electron barrier": {"bar": "missed, with an error in a change of substrate of 0.63 eV, against a bar of 0.40 and 1.31 for predicting no change", "least_change_taken_as_resolved": "0.65 eV"}, "hole barrier": {"bar": "missed, with an error in a change of substrate of 0.80 eV, against a bar of 0.40 and 1.71 for predicting no change", "least_change_taken_as_resolved": "0.8 eV"}}, "failed": {"a barrier's change between two metals on one substrate": "an error of 0.44 eV, against a bar of 0.40 and 0.38 for predicting no change", "work of separation": "an error in a change of 1.04 J/m², against a bar of 0.45 and 0.54 for predicting no change"}}, "known_limit": "Against measurements of liquid metals on crystals with a gap, this method's works of separation did worse than predicting no change. They are those of ideal, clean faces, and can be many times the measured ones, above all on diamond, SiC and nitrides. Where our DFT code holds a lanthanide's 4f shell in the core, it uses pslibrary's PAW files with an added f projector. That projector was set by agreement with VASP, so a repeat in VASP isn't wholly independent.", "warnings": ["The 4f electrons of Lu are held in the core, as for a trivalent atom, by pslibrary's PAW files with an added f projector that was set by agreement with VASP.", "Nothing tests how far the two crystals would react in time, or whether this interface could be grown. Other faces, endings or oxygen contents can give very different values."], "caution": "Some of these results are doubtful; see the notes after them.", "substrate": {"formula": "LuNbO4", "space_group": "C2/c", "lattice_lengths_A": [6.954, 10.71, 5.019], "face": "(110)", "cells_in_the_ending": 1, "outer_planes_before_relaxing": "LuO, O₂ at 0.6 Å, Nb at 1.3 Å, O at 1.6 Å", "on_the_relaxed_bare_face": "each element's outermost atom lies at a depth of 0.0 Å for O, 0.5 Å for Lu and 1.3 Å for Nb", "hse06_gap_eV": 5.2, "r2scan_rvv10_gap_without_spin_orbit_coupling_eV": 4.1, "spin_orbit_coupling_included": true, "bare_ionisation_energy_eV": 6.51, "bare_electron_affinity_eV": 1.31}, "film": {"formula": "Mo", "space_group": "Im-3m", "lattice_lengths_A": [3.149, 3.149, 3.149], "face": "(100)", "cells_in_the_ending": 1, "outer_planes_before_relaxing": "Mo, Mo at 1.6 Å", "note": "The lattice lengths are the unstrained crystal's, and the bare levels the strained film's.", "bare_work_function_eV": 3.97}, "fit": "6 cells of Mo(100) on 2 of LuNbO₄(110), with [010] along [1-10], in 59.6 Å² and 144 atoms; the film is strained by +3.0% and −2.7% in the plane and +0.1% along its normal", "values": {"electron_barrier_eV": 1.23, "hole_barrier_eV": 3.98, "work_of_separation_J_per_m2": 1.64, "shortest_distance_across_A": 2.05, "interface_dipole_eV": 1.44}, "standard_errors": {}, "definitions": {"electron_barrier_eV": "The substrate's conduction edge less the Fermi level.", "hole_barrier_eV": "The Fermi level less the substrate's valence edge.", "work_of_separation_J_per_m2": "The energy to part the interface into two relaxed slabs, with the film still strained.", "shortest_distance_across_A": "The shortest distance between an atom of the substrate and one of the film.", "interface_dipole_eV": "How far joining raises the film's levels against the substrate's, from where a common vacuum level puts them."}, "search": ["the learned potential PET-MAD, with D3's dispersion, relaxed 32 placings, and has a work of separation of 1.69 J/m² for this one", "LuNbO₄ ends, before relaxing and in one cell of its face, in LuO, O₂ at 0.6 Å, Nb at 1.3 Å, O at 1.6 Å"], "other_endings": [], "bonding": "shortest distance across 2.05 Å (Mo–O, the film's atom first); contacts within 1.17 times their covalent radii and 0.7 Å of both atoms' shortest: Mo–O 8.4 per nm² at 2.05–2.35 Å, Mo–Lu 3.4 per nm² at 2.78–3.58 Å", "structure": {"cell_A": [[-2.336, 5.942, 0.0], [-7.701, -5.942, 0.0], [0.0, 0.0, 44.8]], "symbols": "O Lu O O Nb O O Nb O O Lu O O Lu O O Nb O O Nb O O Lu O O Lu O O Nb O O Nb O O Lu O O Lu O O Nb O O Nb O O Lu O O Lu O O Nb O O Nb O O Lu O O Lu O O Nb O O Nb O O Lu O O Lu O O Nb O O Nb O O Lu O O Lu O O Nb O O Nb O O Lu O Mo Mo Mo Mo Mo Mo Mo Mo Mo Mo Mo Mo Mo Mo Mo Mo Mo Mo Mo Mo Mo Mo Mo Mo Mo Mo Mo Mo Mo Mo Mo Mo Mo Mo Mo Mo Mo Mo Mo Mo Mo Mo Mo Mo Mo Mo Mo Mo", "substrate_atoms": 96, "positions_from_the_learned_potential_A": [[-1.16, -0.09, 7.2], [-2.56, -1.72, 7.73], [-4.04, 2.19, 7.82], [-1.45, 2.72, 8.13], [-5.25, 0.86, 8.46], [-3.9, -0.46, 8.82], [-3.84, 4.27, 9.49], [-2.64, 2.81, 9.62], [-1.35, 0.99, 10.06], [-3.83, 1.6, 10.51], [-2.9, -0.46, 10.9], [-1.49, 3.54, 10.89], [-4.14, 3.91, 12.1], [-5.39, 1.99, 12.08], [-4.43, -0.11, 12.52], [-1.93, 0.51, 12.81], [-2.9, 4.52, 13.32], [-1.69, 3.15, 13.62], [-4.28, 2.07, 14.03], [-3.07, 0.7, 14.34], [-1.71, -1.23, 14.84], [-4.22, -0.61, 15.14], [-5.58, 3.23, 15.55], [-1.86, 1.32, 15.6], [-4.46, 1.67, 16.7], [-0.74, -0.24, 16.74], [-2.1, 3.6, 17.16], [-2.27, -1.73, 17.45], [-3.25, 2.29, 17.96], [-2.03, 0.91, 18.26], [-4.63, -0.16, 18.68], [-3.42, -1.53, 18.98], [-4.39, 2.48, 19.48], [-1.89, 3.1, 19.8], [-0.92, 1.0, 20.17], [-2.24, -0.88, 20.24], [-2.12, 5.35, 21.32], [-3.45, 3.51, 21.39], [-2.37, 1.48, 21.94], [-4.91, 2.02, 22.32], [-3.69, 0.27, 22.67], [-2.46, -1.12, 22.83], [-2.37, 3.6, 23.44], [-0.99, 2.29, 23.6], [-4.71, 0.3, 24.34], [-2.16, 1.13, 24.7], [-1.39, -1.04, 24.62], [-5.11, 3.1, 24.93], [-6.18, -0.09, 7.2], [-7.58, -1.72, 7.73], [-6.72, -3.75, 7.82], [-6.47, 2.72, 8.13], [-7.93, -5.08, 8.46], [-8.92, -0.46, 8.82], [-6.52, -1.67, 9.49], [-5.32, -3.13, 9.62], [-6.37, 0.99, 10.06], [-6.51, -4.34, 10.51], [-7.92, -0.46, 10.9], [-4.17, -2.4, 10.89], [-6.82, -2.04, 12.1], [-8.07, -3.95, 12.08], [-9.45, -0.11, 12.52], [-6.94, 0.51, 12.81], [-5.58, -1.42, 13.32], [-4.37, -2.8, 13.62], [-6.97, -3.87, 14.03], [-8.09, 0.7, 14.34], [-6.73, -1.23, 14.84], [-9.24, -0.61, 15.14], [-8.26, -2.72, 15.55], [-6.88, 1.32, 15.6], [-7.14, -4.28, 16.7], [-5.75, -0.24, 16.74], [-4.78, -2.34, 17.16], [-7.29, -1.73, 17.45], [-5.93, -3.65, 17.96], [-7.05, 0.91, 18.26], [-9.65, -0.16, 18.68], [-8.44, -1.53, 18.98], [-7.07, -3.46, 19.48], [-4.55, -2.85, 19.84], [-5.95, 1.0, 20.18], [-7.22, -0.91, 20.26], [-4.86, -0.5, 21.48], [-6.11, -2.49, 21.36], [-7.35, 1.23, 22.0], [-7.55, -3.99, 22.07], [-8.68, 0.0, 22.63], [-7.55, -1.53, 22.94], [-5.03, -2.55, 23.36], [-6.19, 1.99, 23.83], [-7.59, -5.59, 23.97], [-7.33, 0.59, 24.63], [-6.18, -1.32, 24.63], [-7.6, -3.15, 25.11], [-2.39, -0.21, 37.6], [-2.67, 4.74, 36.25], [-2.4, -0.21, 34.59], [-2.67, 4.74, 33.06], [-2.4, -0.22, 31.43], [-2.69, 4.74, 29.98], [-2.4, -0.24, 28.15], [-2.39, 4.67, 27.08], [-3.56, 2.76, 37.6], [-1.5, 1.77, 36.25], [-3.57, 2.76, 34.59], [-1.51, 1.77, 33.06], [-3.58, 2.75, 31.44], [-1.52, 1.76, 29.91], [-3.55, 2.7, 28.25], [-1.56, 1.78, 26.68], [-5.35, -1.2, 37.6], [-3.29, -2.19, 36.25], [-5.36, -1.2, 34.59], [-3.29, -2.19, 33.06], [-5.35, -1.2, 31.43], [-3.3, -2.18, 29.91], [-5.37, -1.16, 28.12], [-3.28, -2.35, 26.85], [-6.52, 1.77, 37.6], [-4.46, 0.78, 36.25], [-6.52, 1.77, 34.59], [-4.46, 0.78, 33.06], [-6.51, 1.78, 31.45], [-4.45, 0.76, 29.87], [-6.52, 1.78, 28.3], [-4.38, 0.66, 26.7], [-8.3, -2.19, 37.6], [-6.25, -3.18, 36.25], [-8.31, -2.19, 34.59], [-6.25, -3.18, 33.06], [-8.32, -2.19, 31.49], [-6.23, -3.17, 29.95], [-8.26, -2.17, 28.41], [-6.53, -3.25, 26.88], [-7.14, -5.16, 37.6], [-7.42, -0.21, 36.25], [-7.14, -5.16, 34.59], [-7.42, -0.21, 33.06], [-7.14, -5.16, 31.48], [-7.4, -0.21, 29.95], [-7.18, -5.12, 28.4], [-7.57, 0.13, 26.8]], "relaxed_positions_A": [[-1.16, -0.09, 7.2], [-2.56, -1.72, 7.73], [-4.04, 2.19, 7.82], [-1.45, 2.72, 8.13], [-5.25, 0.86, 8.46], [-3.9, -0.46, 8.82], [-3.84, 4.27, 9.49], [-2.64, 2.81, 9.62], [-1.35, 0.99, 10.06], [-3.83, 1.6, 10.51], [-2.9, -0.46, 10.9], [-1.49, 3.54, 10.89], [-4.14, 3.91, 12.1], [-5.39, 1.99, 12.08], [-4.43, -0.11, 12.52], [-1.93, 0.51, 12.81], [-2.9, 4.52, 13.32], [-1.69, 3.15, 13.62], [-4.28, 2.07, 14.03], [-3.07, 0.7, 14.34], [-1.71, -1.23, 14.84], [-4.22, -0.61, 15.14], [-5.58, 3.23, 15.55], [-1.86, 1.32, 15.6], [-4.46, 1.67, 16.7], [-0.74, -0.24, 16.74], [-2.1, 3.6, 17.16], [-2.27, -1.73, 17.45], [-3.25, 2.29, 17.96], [-2.03, 0.91, 18.26], [-4.63, -0.16, 18.68], [-3.42, -1.53, 18.98], [-4.39, 2.48, 19.48], [-1.89, 3.09, 19.77], [-0.91, 1.0, 20.19], [-2.21, -0.89, 20.2], [-2.11, 5.34, 21.27], [-3.45, 3.51, 21.4], [-2.4, 1.5, 21.86], [-4.92, 2.04, 22.29], [-3.71, 0.33, 22.67], [-2.46, -1.07, 22.76], [-2.33, 3.64, 23.41], [-0.99, 2.28, 23.54], [-4.73, 0.31, 24.35], [-2.2, 1.11, 24.57], [-1.4, -1.03, 24.55], [-4.99, 3.15, 24.81], [-6.18, -0.09, 7.2], [-7.58, -1.72, 7.73], [-6.72, -3.75, 7.82], [-6.47, 2.72, 8.13], [-7.93, -5.08, 8.46], [-8.92, -0.46, 8.82], [-6.52, -1.67, 9.49], [-5.32, -3.13, 9.62], [-6.37, 0.99, 10.06], [-6.51, -4.34, 10.51], [-7.92, -0.46, 10.9], [-4.17, -2.4, 10.89], [-6.82, -2.04, 12.1], [-8.07, -3.95, 12.08], [-9.45, -0.11, 12.52], [-6.94, 0.51, 12.81], [-5.58, -1.42, 13.32], [-4.37, -2.8, 13.62], [-6.97, -3.87, 14.03], [-8.09, 0.7, 14.34], [-6.73, -1.23, 14.84], [-9.24, -0.61, 15.14], [-8.26, -2.72, 15.55], [-6.88, 1.32, 15.6], [-7.14, -4.28, 16.7], [-5.75, -0.24, 16.74], [-4.78, -2.34, 17.16], [-7.29, -1.73, 17.45], [-5.93, -3.65, 17.96], [-7.05, 0.91, 18.26], [-9.65, -0.16, 18.68], [-8.44, -1.53, 18.98], [-7.07, -3.46, 19.48], [-4.55, -2.86, 19.81], [-5.95, 1.0, 20.21], [-7.19, -0.92, 20.22], [-4.86, -0.49, 21.47], [-6.08, -2.5, 21.35], [-7.4, 1.27, 21.89], [-7.57, -3.96, 21.99], [-8.65, 0.0, 22.58], [-7.5, -1.49, 22.85], [-5.02, -2.54, 23.31], [-6.21, 2.03, 23.9], [-7.6, -5.57, 23.89], [-7.37, 0.55, 24.55], [-6.18, -1.34, 24.58], [-7.56, -3.14, 24.99], [-2.41, -0.29, 37.48], [-2.69, 4.66, 36.12], [-2.41, -0.29, 34.46], [-2.69, 4.66, 32.93], [-2.42, -0.3, 31.31], [-2.71, 4.66, 29.84], [-2.43, -0.32, 28.07], [-2.34, 4.55, 26.92], [-3.57, 2.68, 37.48], [-1.52, 1.69, 36.12], [-3.58, 2.68, 34.46], [-1.52, 1.69, 32.93], [-3.59, 2.67, 31.31], [-1.54, 1.67, 29.8], [-3.56, 2.63, 28.14], [-1.69, 1.71, 26.58], [-5.36, -1.28, 37.48], [-3.31, -2.27, 36.12], [-5.37, -1.28, 34.46], [-3.31, -2.27, 32.93], [-5.36, -1.28, 31.31], [-3.31, -2.26, 29.8], [-5.39, -1.29, 28.06], [-3.34, -2.43, 26.7], [-6.53, 1.69, 37.48], [-4.47, 0.7, 36.12], [-6.54, 1.69, 34.46], [-4.48, 0.7, 32.93], [-6.54, 1.7, 31.33], [-4.47, 0.68, 29.78], [-6.54, 1.69, 28.21], [-4.46, 0.57, 26.67], [-8.32, -2.27, 37.48], [-6.26, -3.26, 36.12], [-8.33, -2.27, 34.46], [-6.27, -3.26, 32.93], [-8.33, -2.27, 31.34], [-6.26, -3.26, 29.83], [-8.28, -2.26, 28.28], [-6.51, -3.3, 26.74], [-7.15, -5.25, 37.48], [-7.43, -0.29, 36.12], [-7.16, -5.24, 34.46], [-7.43, -0.29, 32.93], [-7.17, -5.24, 31.35], [-7.41, -0.29, 29.83], [-7.18, -5.21, 28.25], [-7.64, 0.06, 26.69]], "largest_force_eV_per_A": 0.117}, "notes_on_the_results": {"warnings": ["Relaxation hadn't settled in the joined cell (0.12 eV/Å)."]}, "run_times": ["structure search with the learned potential PET-MAD and D3 (144 atoms): 252 s on 16 vCPUs (AMD EPYC).", "r²SCAN+rVV10 potentials and edges of a bulk crystal in our DFT code (12 atoms): 8 s on 16 vCPUs (AMD EPYC).", "HSE06 band edges of a bulk crystal in our DFT code (12 atoms): 42 s on 16 vCPUs (AMD EPYC).", "r²SCAN+rVV10 relaxation of a slab in our DFT code, 4 runs (96 to 144 atoms): 665 to 6,544 s each on 16 vCPUs (Intel Xeon).", "r²SCAN+rVV10 single point of a slab in our DFT code (144 atoms): 1,262 s on 60 vCPUs (Intel Xeon).", "r²SCAN+rVV10 single point of a slab in our DFT code (96 atoms): 460 s on 16 vCPUs (Intel Xeon).", "r²SCAN+rVV10 relaxation of a slab in our DFT code (48 atoms): 115 s on 16 vCPUs (Intel Xeon).", "r²SCAN+rVV10 single point of a slab in our DFT code (48 atoms): 176 s on 16 vCPUs (Intel Xeon)."]}